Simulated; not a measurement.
{"series": "The wires of TaN (WC type) along [0001]", "what_changes": "the diameter, and with it the cross-section's shape and any surplus element", "about": "These values are gathered from the members' own records, and the series may have further members that aren't given here. A pair of members is compared in the methods that have both. The methods disagree on it if two put it in opposite orders, each by more than any stated margin, and it's otherwise too close to tell if one is within that margin. Signs are counted likewise. A percentage is null where the mean size is within the margin. Agreement between methods doesn't show that they're right.", "quantities": [{"quantity": "the ballistic conductance per area along [0001], in 1/(fΩ m²)", "methods_and_checks": [{"for": ["0.44 nm, of Ta2N2", "0.62 nm, of Ta4N4", "0.87 nm, of Ta8N8", "1.34 nm, of Ta19N19", "1.60 nm, of Ta27N27"], "about": "Plane-wave DFT in VASP, for perfect, free-standing cuts through the crystal, relaxed in r²SCAN in their shortest repeat, and scaled to each other method's lattice. Sizes are nominal. The ballistic conductance counts the open channels at 300 K, and isn't a resistivity. It hasn't been checked against measurements."}, {"for": ["1.07 nm, of Ta12N12"], "about": "Plane-wave DFT in VASP, for perfect, free-standing cuts through the crystal, relaxed in r²SCAN in their shortest repeat, and scaled to each other method's lattice. PBEsol+SOC has spin–orbit coupling. Sizes are nominal. The ballistic conductance counts the open channels at 300 K, and isn't a resistivity. It hasn't been checked against measurements."}], "members": [{"member": "0.44 nm, of Ta2N2", "note": "It has moments in r²SCAN, unlike the bulk in these runs. r²SCAN tends to overestimate a metal's moments, so they may be too large or spurious.", "r²SCAN": 0.806, "PBEsol": 1.05, "RPBE": 0.818}, {"member": "0.62 nm, of Ta4N4", "note": "An atom moved by 1.1 Å from the ideal cut, so this has partly rebuilt itself, and may no longer have the named faces or the crystal's packing. It has moments in r²SCAN, unlike the bulk in these runs. r²SCAN tends to overestimate a metal's moments, so they may be too large or spurious.", "r²SCAN": 0.519, "PBEsol": 0.646, "RPBE": 0.539}, {"member": "0.87 nm, of Ta8N8", "note": "It has moments in r²SCAN, unlike the bulk in these runs. r²SCAN tends to overestimate a metal's moments, so they may be too large or spurious. In r²SCAN two starts ended in different states of the spins, and this is the lowest that we found.", "r²SCAN": 0.49, "PBEsol": 0.844, "RPBE": 0.556}, {"member": "1.07 nm, of Ta12N12", "note": "It has moments in r²SCAN, unlike the bulk in these runs. r²SCAN tends to overestimate a metal's moments, so they may be too large or spurious. The methods differ by over half on the largest moment, which is part of their spread. In RPBE two starts ended in different states of the spins. ", "r²SCAN": 0.485, "PBEsol": 0.719, "RPBE": 0.7, "PBEsol+SOC": 0.81}, {"member": "1.34 nm, of Ta19N19", "note": "A start with moments didn't settle or gave no result, so a lower magnetic state may be missed. It has moments in r²SCAN, unlike the bulk in these runs. r²SCAN tends to overestimate a metal's moments, so they may be too large or spurious.", "r²SCAN": 0.274, "PBEsol": 0.504, "RPBE": 0.4}, {"member": "1.60 nm, of Ta27N27", "note": "A start with moments didn't settle or gave no result, so a lower magnetic state may be missed. It has moments in r²SCAN, unlike the bulk in these runs. r²SCAN tends to overestimate a metal's moments, so they may be too large or spurious. In PBEsol two starts ended in different states of the spins. ", "r²SCAN": 0.28, "PBEsol": 0.474, "RPBE": 0.328}], "agreement": {"margin": 0.0007, "all methods": {"on_each_member's_sign": {"agree": 6, "disagree": 0}, "on_each_pair's_order": {"agree": 11, "disagree": 4}}, "PBEsol against r²SCAN": {"on_each_member's_sign": {"agree": 6, "disagree": 0}, "on_each_pair's_order": {"agree": 12, "disagree": 3}, "mean_difference": 0.231, "mean_absolute_difference_as_percent_of_the_mean_size": 48.5, "mean_absolute_difference_in_changes_between_members_as_percent_of_their_mean_size": 38.1}, "RPBE against r²SCAN": {"on_each_member's_sign": {"agree": 6, "disagree": 0}, "on_each_pair's_order": {"agree": 11, "disagree": 4}, "mean_difference": 0.0812, "mean_absolute_difference_as_percent_of_the_mean_size": 17.1, "mean_absolute_difference_in_changes_between_members_as_percent_of_their_mean_size": 39.9}}}, {"quantity": "the excess energy over the bulk and any surplus element, for the nominal surface, in J/m²", "methods_and_checks": [{"for": ["0.44 nm, of Ta2N2", "0.62 nm, of Ta4N4", "0.87 nm, of Ta8N8", "1.34 nm, of Ta19N19", "1.60 nm, of Ta27N27"], "about": "Plane-wave DFT in VASP, for perfect, free-standing cuts through the crystal, relaxed in r²SCAN in their shortest repeat, and scaled to each other method's lattice. Sizes are nominal. The ballistic conductance counts the open channels at 300 K, and isn't a resistivity. It hasn't been checked against measurements."}, {"for": ["1.07 nm, of Ta12N12"], "about": "Plane-wave DFT in VASP, for perfect, free-standing cuts through the crystal, relaxed in r²SCAN in their shortest repeat, and scaled to each other method's lattice. PBEsol+SOC has spin–orbit coupling. Sizes are nominal. The ballistic conductance counts the open channels at 300 K, and isn't a resistivity. It hasn't been checked against measurements."}], "members": [{"member": "0.44 nm, of Ta2N2", "note": "It has moments in r²SCAN, unlike the bulk in these runs. r²SCAN tends to overestimate a metal's moments, so they may be too large or spurious.", "r²SCAN": 3.58, "PBEsol": 3.79, "RPBE": 2.97}, {"member": "0.62 nm, of Ta4N4", "note": "An atom moved by 1.1 Å from the ideal cut, so this has partly rebuilt itself, and may no longer have the named faces or the crystal's packing. It has moments in r²SCAN, unlike the bulk in these runs. r²SCAN tends to overestimate a metal's moments, so they may be too large or spurious.", "r²SCAN": 2.58, "PBEsol": 2.69, "RPBE": 2.06}, {"member": "0.87 nm, of Ta8N8", "note": "It has moments in r²SCAN, unlike the bulk in these runs. r²SCAN tends to overestimate a metal's moments, so they may be too large or spurious. In r²SCAN two starts ended in different states of the spins, and this is the lowest that we found.", "r²SCAN": 2.84, "PBEsol": 2.96, "RPBE": 2.35}, {"member": "1.07 nm, of Ta12N12", "note": "It has moments in r²SCAN, unlike the bulk in these runs. r²SCAN tends to overestimate a metal's moments, so they may be too large or spurious. The methods differ by over half on the largest moment, which is part of their spread. In RPBE two starts ended in different states of the spins. ", "r²SCAN": 2.81, "PBEsol": 2.9, "RPBE": 2.33}, {"member": "1.34 nm, of Ta19N19", "note": "A start with moments didn't settle or gave no result, so a lower magnetic state may be missed. It has moments in r²SCAN, unlike the bulk in these runs. r²SCAN tends to overestimate a metal's moments, so they may be too large or spurious.", "r²SCAN": 3.22, "PBEsol": 3.34, "RPBE": 2.71}, {"member": "1.60 nm, of Ta27N27", "note": "A start with moments didn't settle or gave no result, so a lower magnetic state may be missed. It has moments in r²SCAN, unlike the bulk in these runs. r²SCAN tends to overestimate a metal's moments, so they may be too large or spurious. In PBEsol two starts ended in different states of the spins. ", "r²SCAN": 2.85, "PBEsol": 2.97, "RPBE": 2.38}], "agreement": {"margin": 0.03, "all methods": {"on_each_member's_sign": {"agree": 6, "disagree": 0}, "on_each_pair's_order": {"agree": 13, "disagree": 0, "too_close_to_tell": 2}}, "PBEsol against r²SCAN": {"on_each_member's_sign": {"agree": 6, "disagree": 0}, "on_each_pair's_order": {"agree": 13, "disagree": 0, "too_close_to_tell": 2}, "mean_difference": 0.128, "mean_absolute_difference_as_percent_of_the_mean_size": 4.3, "mean_absolute_difference_in_changes_between_members_as_percent_of_their_mean_size": 10.1}, "RPBE against r²SCAN": {"on_each_member's_sign": {"agree": 6, "disagree": 0}, "on_each_pair's_order": {"agree": 13, "disagree": 0, "too_close_to_tell": 2}, "mean_difference": -0.513, "mean_absolute_difference_as_percent_of_the_mean_size": 17.2, "mean_absolute_difference_in_changes_between_members_as_percent_of_their_mean_size": 13.5}}}]}